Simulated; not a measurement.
{"title": "Diffusion of Zn through ordered TiAlN₂, as an interstitial", "series": ["Guests in ordered TiAlN₂, between the sites", "Zn in conducting nitrides, between the sites"], "method": "Plane-wave PAW DFT in our DFT code, in a neutral periodic cell of the ideal crystal, of fixed size, at 0 K, with no zero-point energy or spin–orbit coupling. The learned potential PET-OMat-S 1.0 proposed starting structures, and gives none of the values. r²SCAN relaxed them with quicker settings: a 2×2×2 k-mesh, a smearing of 0.2 eV, coarser grids, larger cores for a host's late metals, and plane waves that fade out around 390 eV. r²SCAN's energies are single points at those structures, on a 6×6×6 mesh (interpolated from a coarser one) with that cutoff at 510 eV and a search for lower electronic and magnetic states, and are extrapolated from a smearing of 0.1 eV to none. PBEsol, RPBE and optB86b-vdW gave single points on the coarse mesh, with spin only where r²SCAN has moments and with those structures stretched to each one's own lattice, and take r²SCAN's correction for the mesh.", "search": "The potential found 11 forms and tried 29 paths between them. r²SCAN then made 12 relaxations, screened the saddles that could matter by single points, and made 3 climbing-image elastic bands, from bent starts. No saddle's vibrations were calculated. The search lets the guest push out a host atom that stays near, but adds no other defect to the ideal crystal. This is diffusion through the perfect lattice, while in a real film grain boundaries are often much faster.", "definitions": "The migration barrier is the highest saddle of the lowest path found on which the guest can travel without end, over the defect's lowest form. The highest saddle over the guest's own element is the solution energy plus the barrier. The guest comes from hexagonal close-packed Zn. A relaxation volume is by how much the defect would swell the crystal at a fixed shape (which the bulk modulus also assumes), and directions are on the conventional cell's three axes.", "known_errors": "Interstitials' barriers in compounds haven't been checked against measurements. In tests, a final mesh 1.6 times as dense moved 9 barriers by 0.01 eV on average (0.4% of their size, and 0.03 eV at most), and 21 vacancies' formation energies by 0.03 eV on average (1.4% of their size, and 0.13 eV at most). Cells of twice the size moved 14 barriers by 0.09 eV on average (3.0% of their size, and 0.39 eV at most), and 12 vacancies' formation energies by 0.07 eV on average (2.3% of their size, and 0.29 eV at most). VASP in our DFT code's place moved 7 barriers by 0.01 eV on average (0.3% of their size, and 0.02 eV at most), and 4 vacancies' formation energies by 0.01 eV on average (0.3% of their size, and 0.02 eV at most). The search can miss a lower path or form. Of 53 routes that a test searched again, twice as hard and with other potentials, 4 ended with a saddle or a resting form over 0.1 eV lower, and 2 with one that much higher, by up to 23% of the barrier. ", "host": {"name": "ordered TiAlN₂", "structure": "rock salt with its two metals in the γ-LiFeO₂ order, as a model of the random alloy", "space_group": "I4_1/amd (141)", "r²SCAN lattice constants, Å": [4.155, 4.155, 8.316], "r²SCAN bulk modulus, GPa": 278, "supercell": "128 sites, at least 11.75 Å from their images", "formation energy, eV per atom": {"r²SCAN": -1.56, "PBEsol": -1.51, "RPBE": -1.14, "optB86b-vdW": -1.54}, "r²SCAN mean Bader charges, e": {"Ti": 1.85, "Al": 2.54, "N": -2.19}}, "values": {"migration barrier, eV": {"r²SCAN": 0.71, "PBEsol": 0.69, "RPBE": 0.65, "optB86b-vdW": 0.65}, "solution energy, eV": {"r²SCAN": 9.72, "PBEsol": 9.3, "RPBE": 9.14, "optB86b-vdW": 9.33}, "highest saddle over the guest's own element, eV": {"r²SCAN": 10.43, "PBEsol": 9.99, "RPBE": 9.78, "optB86b-vdW": 9.98}, "directions": "That barrier is for travel in all three dimensions.", "agreement": "r²SCAN, PBEsol, RPBE and optB86b-vdW put the migration barrier from 0.65 to 0.71 eV, a spread of 8% of r²SCAN's value."}, "rates": {"about": "Each is log₁₀ of a rate in s⁻¹, as ν exp(−E/kT) with that functional's energy. ν is 3.5 THz, the frequency in a sine-shaped well of the limiting hop's r²SCAN height, length and mass. That leaves out the entropy and the number of equivalent hops, which can add two or more decades, and an error of 0.1 eV is 0.75 decades at 400 °C.", "one interstitial's passages over the highest saddle": {"100 °C": {"r²SCAN": 2.9, "PBEsol": 3.2, "RPBE": 3.8, "optB86b-vdW": 3.7}, "400 °C": {"r²SCAN": 7.2, "PBEsol": 7.3, "RPBE": 7.7, "optB86b-vdW": 7.6}, "800 °C": {"r²SCAN": 9.2, "PBEsol": 9.3, "RPBE": 9.5, "optB86b-vdW": 9.5}}}, "the lowest form, in r²SCAN": {"form": "The guest lies off the sites, 1.67 Å from the nearest.", "guest's nearest atoms' distances, Å": {"N": [1.86, 1.86, 1.98, 1.98], "Al": [2.21, 2.21], "Ti": [2.24, 2.24]}, "guest's Bader charge, e": 0.62, "guest's Bader volume, Å³": 8.4, "guest's moment, μB": 0.0, "relaxation volume, Å³": 20.7, "atoms around the guest (x y z from it, Å)": "N 1.25 -0.95 -0.99; N -1.25 -0.95 0.99; N 1.04 1.22 1.15; N -1.04 1.22 -1.15; Al -1.42 -1.17 -1.22; Al 1.42 -1.17 1.22; Ti -1.24 1.36 1.28; Ti 1.24 1.36 -1.28; N -1.05 -0.92 -3.03; N 1.05 -0.92 3.04; Ti -1.07 -3.02 1.06; Ti 1.07 -3.02 -1.06; N 1.06 -3.01 1.15; N -1.06 -3.01 -1.15; Ti 1.06 -0.93 -3.13; Ti -1.06 -0.93 3.13; Al 3.19 -0.93 -1.05; Al -3.19 -0.93 1.05; N -3.23 -0.93 -0.95; Al -1.05 1.16 -3.12; N 3.23 -0.93 0.95; Al 1.05 1.16 3.12"}, "the highest saddle, in r²SCAN": {"on a hop in which": "the guest moves 2.09 Å", "guest's nearest atoms' distances, Å": {"N": [1.82, 1.82, 2.15, 2.15], "Al": [2.02], "Ti": [2.2]}, "guest's Bader charge, e": 0.72, "guest's Bader volume, Å³": 8.3, "guest's moment, μB": 0.0, "relaxation volume, Å³": 20.2, "atoms around the guest (x y z from it, Å)": "N 0.84 -1.61 0.13; N -1.61 0.84 -0.13; Al 1.43 1.43 0.00; N 0.83 0.82 -1.80; N 0.82 0.84 1.80; Ti -1.56 -1.55 0.00; Ti 0.80 -1.35 -2.09; Ti -1.35 0.80 2.10; Al 0.80 -1.42 2.08; Al -1.42 0.80 -2.08; N -1.31 -1.31 -2.15; N -1.31 -1.31 2.15; N 3.08 0.80 -0.11; N 0.80 3.09 0.11; Ti 2.90 -1.34 0.00; Ti -1.35 2.90 0.00"}, "path": {"about": "Energies here are r²SCAN's with the quicker settings, over form A, which is the lowest with the final ones. These hops can be repeated without end, and each round advances the guest by 2.08 Å along [0 0 1] on average.", "forms": {"A": {"energy, eV": 0.0, "form": "The guest lies off the sites, 1.67 Å from the nearest."}}, "hops": [{"from": "A", "to": "A", "in which": "the guest moves 2.09 Å", "top, eV": 0.7}]}, "run_times": ["r²SCAN relaxation of the perfect supercell, in our DFT code (128 atoms): 61 s on 16 vCPUs (AMD EPYC).", "r²SCAN single points at the full cutoff, on the fine mesh with a search for lower electronic states, and on the coarse mesh, in our DFT code, 4 runs (128 to 129 atoms): 960 to 2,772 s each on 16 vCPUs (AMD EPYC, Intel Xeon).", "single points in PBEsol, RPBE, optB86b-vdW, in our DFT code, 2 runs (128 to 129 atoms): 77 to 781 s each on 8 vCPUs (AMD EPYC, Intel Xeon).", "relaxations of a reference crystal or molecule in each functional, in our DFT code, 10 runs (1 to 8 atoms): 6 to 107 s each on 8 vCPUs (AMD EPYC, Intel Xeon).", "a search for forms and paths with the learned potential PET-OMat-S 1.0, which only proposes structures (129 atoms): 487 s on 8 vCPUs (AMD EPYC).", "a stretch of the search for the lowest path, which is many r²SCAN relaxations and elastic bands, in our DFT code (129 atoms): 986 s on 16 vCPUs (AMD EPYC)."]}